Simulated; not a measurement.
{"property": "how strain changes a point defect's energies", "host": "α-quartz", "formula": "SiO2", "defect": "P on a site of Si paired with an interstitial O", "symbol": "P_Si–O_i", "method": "Plane-wave PAW DFT, in a supercell of 144 sites with one k-point away from Γ, Gaussian smearing of 0.01 eV and no symmetry, at 0 K and without vibrations, dispersion or spin–orbit coupling. Each charge starts from its own lowest site, structure and spin, which a search of many sites, rebonded shapes and random moves had found in r²SCAN and HSE06, without strain and with an older build. HSE06 relaxed the atoms to 0.005 eV/Å without strain, and to 0.01 at each strain of the series. DD-r²SCAN and r²SCAN each moved the atoms again, without strain. Each method has its own lattice and elastic constants, and its cutoff's middle is 510 eV in HSE06, 570 eV in DD-r²SCAN and 570 eV in r²SCAN. DD-r²SCAN is a dielectric-dependent global hybrid on r²SCAN, whose 41.7% of exact exchange is the inverse of r²SCAN's optical permittivity. G₀W₀ gives only the slope of the host's gap, on r²SCAN's orbitals and lattice and among 4×4×2 k-points, and warned that its gap or screening isn't converged. Each relaxed cell was searched for lower electronic states, with an open shell's net spin held. A strained one starts from the unstrained structure and magnetic order, so another form may come lower under strain. Dipoles come from the stress less the perfect supercell's, averaged over the defect's own symmetry. Charged formation energies have Kumagai and Oba's correction, with r²SCAN's static permittivity and its slope in the strain. Their dipoles take the band edge's own slope, in place of the program's estimated offset.", "known_error": "Against measurements, and as a share of their mean size, HSE06 missed the volumes of 12 dopants in Si, Ge, GaAs and diamond by 20% on average, the pressure shifts of 16 levels in Si, Ge, GaAs and InP by 19%, and the traceless dipoles of 6 defects in Si and diamond by 26%, with every clear sign right. Most of those levels' shifts are largely the band's own. No other host was checked, and so no oxide or nitride.", "definitions": "Strain and stress are positive in tension. The conventional cell's a lies along x and its b in the plane of x and y, and tensors are listed as xx, yy, zz, yz, xz and xy. The elastic dipole is minus the formation energy's slope in the strain, with the atoms' chemical potentials fixed. The relaxation volume is that energy's slope in the pressure, where 1 Å³ is 6.24 meV/GPa. It's the crystal's change of volume at a fixed number of sites. An atom's listed neighbours are only its nearest, and may leave out bonds that are over about a tenth longer. A charged defect's values depend on where its electrons go, and have the Fermi level tied to the valence band's top unless they name the conduction band. Where a strain splits either edge, dipoles and slopes take its mean, while the series takes the highest valence state and the lowest conduction one. Under biaxial strain the crystal is a film on the named plane with a free face, and under uniaxial stress a bar along the named direction with free sides, both by linear elasticity. Slopes are for the printed orientation under each equivalent plane or direction. The series takes at each sign the one that lowers the energy most, as if the defect could turn. Each charge is oriented and turned by itself, so the difference of two charges' printed slopes needn't be a level's. The values hold only for the printed form and its copies under the host's symmetry. Any form on an unlike site or along an unlike bond wasn't strained, though it can lie close in energy and have slopes of the other sign.", "notes": ["In this host relaxation volumes, and the slopes that follow from them, can depend on the supercell's size. In r²SCAN a larger supercell changed 5 of 14 tested states' relaxation volumes in this host by 12 to 26%.", "A charged state's volume from the pressure series' energies is rough in this host. A level that involves a strongly relaxed state can depend on the cell. ", "All the methods share a supercell and k-point that needn't have the host's symmetry. Where an unpaired electron has nearly equal orbitals to choose from, that can pick one or turn the dipole.", "In r²SCAN the dipole of the charge 0 has other axes than in HSE06, so that state has turned or taken another distortion."], "host_crystal": {"space_group": "P3_221", "a_b_c_Å": {"HSE06": [4.982, 4.982, 5.467], "DD-r²SCAN": [4.904, 4.904, 5.392], "r²SCAN": [4.919, 4.919, 5.416]}, "volume_per_atom_Å3": {"HSE06": 13.06, "DD-r²SCAN": 12.48, "r²SCAN": 12.61}, "bulk_modulus_GPa": {"HSE06": 32, "DD-r²SCAN": 36, "r²SCAN": 38}, "elastic_constants_in_HSE06_GPa": {"C11": 87, "C12": -3, "C13": 7, "C14": 20, "C24": -20, "C33": 94, "C44": 55, "C56": 20, "C66": 45}, "band_gap_eV": {"HSE06": 7.7, "DD-r²SCAN": 10.63, "r²SCAN": 6.61}, "gap_under_pressure_meV_per_GPa": {"HSE06": 105.0, "DD-r²SCAN": 129.0, "r²SCAN": 93.1, "G₀W₀": 77.2}, "dipole_to_add_per_unit_charge_for_the_conduction_band_in_HSE06_eV": [3.5, 3.5, 3.0, 0.0, 0.0, 0.0]}, "states": [{"charge": 1, "net_spin_μB": 0, "structure_in_HSE06": {"point_group_within_0.1_Å": "1", "in_words": "One P has 4 O at 1.51 to 1.57 Å, and lies 0.35 Å from a site of Si, which in the perfect crystal has 4 neighbours at a mean 1.61 Å. One O has 1 O at 1.43 Å and 1 Si at 1.67 Å, and lies 0.65 Å from a site of O, which in the perfect crystal has 2 neighbours at a mean 1.61 Å. One O lies between the sites, with 1 O at 1.43 Å and 1 P at 1.57 Å. The host's other largest moves are O by 0.52 Å, O by 0.33 Å and Si by 0.31 Å.", "nearest_atoms_Å": ["P 0.73 0.36 -0.97", "O -0.55 0.25 1.01", "O -0.30 -0.52 -0.17", "O 1.95 0.67 -0.12", "O 0.98 -0.54 -2.15", "O 0.13 1.68 -1.42", "Si -2.19 0.34 1.32", "O -2.08 1.48 2.44"]}, "Bader_charges_and_volumes_in_HSE06": "P +3.93 e and 2.6 Å³; O -0.79 e and 13.6 Å³; O -0.85 e and 14.1 Å³; the perfect host's O -1.68 e and 18.2 Å³; the perfect host's Si +3.35 e and 2.7 Å³", "elastic_dipole_eV": {"HSE06": [1.1, -2.1, 4.2, 3.3, -5.5, -1.7], "DD-r²SCAN": [0.8, -1.6, 5.1, 3.5, -5.8, -1.5], "r²SCAN": [1.2, -0.9, 5.5, 3.4, -5.6, -1.1]}, "relaxation_volume_Å3": {"HSE06": 4.3, "DD-r²SCAN": 5.3, "r²SCAN": 6.7}, "relaxation_volume_with_the_Fermi_level_at_the_conduction_band_Å3": {"HSE06": 21.1, "DD-r²SCAN": 25.9, "r²SCAN": 21.6}, "slopes_of_the_formation_energy": {"meV_per_%_of_biaxial_strain": {"(0 0 1)": {"HSE06": 16, "DD-r²SCAN": 15, "r²SCAN": 10}}, "meV_per_%_of_strain_under_uniaxial_stress": {"[1 0 0]": {"HSE06": 4, "DD-r²SCAN": 8, "r²SCAN": 4}, "[1 1 0]": {"HSE06": 7, "DD-r²SCAN": 0, "r²SCAN": -2}, "[0 1 0]": {"HSE06": 13, "DD-r²SCAN": 12, "r²SCAN": 10}}}}, {"charge": 0, "net_spin_μB": 1, "structure_in_HSE06": {"point_group_within_0.04_Å": "1", "in_words": "One P has 5 O at 1.56 to 1.66 Å, and lies on a site of Si, which in the perfect crystal has 4 neighbours at a mean 1.61 Å. One O lies between the sites, with 1 Si at 1.61 Å and 1 P at 1.65 Å. One O lies between the sites, with 1 P at 1.56 Å. A site of O, which in the perfect crystal has 2 neighbours at a mean 1.61 Å, is empty, with 1 P at 1.58 Å and 1 Si at 1.76 Å from its middle. A second has the same distances. In all, the count of empty sites is 2, and that of guests and atoms off their own sites 4. The host's other largest moves are O by 0.48 Å, O by 0.48 Å and O by 0.30 Å. The largest moments, in μB, are 0.74 on O, 0.12 on O and 0.11 on O.", "nearest_atoms_Å": ["O -1.50 0.39 -0.77", "P -0.37 -0.50 0.06", "O 0.42 0.85 0.10", "O 0.94 -1.08 0.90", "O -1.39 -0.96 1.17", "O -0.26 -1.59 -1.07", "Si -2.00 1.47 -1.85", "Si 2.13 -0.95 1.97", "O -2.95 0.64 -2.84", "O 1.93 -2.21 2.95", "O -3.98 -0.46 -4.93"]}, "Bader_charges_and_volumes_in_HSE06": "P +3.93 e and 2.5 Å³; O -1.57 e and 15.1 Å³; O -0.93 e and 16.1 Å³", "elastic_dipole_eV": {"HSE06": [0.4, 0.0, 2.0, -0.4, 0.0, -0.7], "DD-r²SCAN": [0.5, 0.9, 2.4, -0.7, 0.3, -0.1], "r²SCAN": [0.8, 1.7, 2.5, -0.9, 0.6, 0.3]}, "relaxation_volume_Å3": {"HSE06": 3.5, "DD-r²SCAN": 5.4, "r²SCAN": 6.7}, "slopes_of_the_formation_energy": {"meV_per_%_of_biaxial_strain": {"(0 0 1)": {"HSE06": -1, "DD-r²SCAN": -11, "r²SCAN": -19}}, "meV_per_%_of_strain_under_uniaxial_stress": {"[1 0 0]": {"HSE06": -4, "DD-r²SCAN": -5, "r²SCAN": -6}, "[1 1 0]": {"HSE06": 8, "DD-r²SCAN": -2, "r²SCAN": -10}, "[0 1 0]": {"HSE06": -5, "DD-r²SCAN": -6, "r²SCAN": -8}}}}, {"charge": -1, "net_spin_μB": 0, "structure_in_HSE06": {"point_group_within_0.1_Å": "1", "in_words": "One P has 5 O at 1.58 to 1.68 Å, and lies 0.21 Å from a site of Si, which in the perfect crystal has 4 neighbours at a mean 1.61 Å. One O lies between the sites, with 1 Si at 1.60 Å and 1 P at 1.68 Å. One O lies between the sites, with 1 P at 1.58 Å and 1 Si at 1.84 Å. A site of O, which in the perfect crystal has 2 neighbours at a mean 1.61 Å, is empty, with 1 P at 1.55 Å and 1 Si at 1.64 Å from its middle. A site of O, which in the perfect crystal has 2 neighbours at a mean 1.61 Å, is empty, with 1 Si at 1.32 Å and 1 P at 1.47 Å from its middle. In all, the count of empty sites is 2, and that of guests and atoms off their own sites 4. The host's other largest moves are O by 0.47 Å, O by 0.34 Å, O by 0.33 Å and O by 0.32 Å.", "nearest_atoms_Å": ["O -1.71 -0.20 -0.17", "P -0.07 0.02 -0.48", "O 0.21 0.02 1.07", "O 1.60 0.09 -0.61", "Si 2.05 -0.08 1.02", "Si -2.74 -0.07 1.04", "O -0.33 1.37 -1.32", "O -0.17 -1.18 -1.56", "O 2.24 1.19 2.09", "O -4.09 0.43 0.33", "O -6.45 -0.58 0.32"]}, "Bader_charges_and_volumes_in_HSE06": "P +3.86 e and 2.7 Å³; O -1.62 e and 15.5 Å³; O -1.58 e and 14.9 Å³", "elastic_dipole_eV": {"HSE06": [6.0, 5.1, -3.9, -0.6, 1.1, 0.3], "DD-r²SCAN": [7.5, 6.4, -3.3, -0.8, 1.2, 0.1], "r²SCAN": [7.9, 6.5, -2.4, -1.0, 0.9, 0.0]}, "relaxation_volume_Å3": {"HSE06": 14.2, "DD-r²SCAN": 18.0, "r²SCAN": 19.3}, "relaxation_volume_with_the_Fermi_level_at_the_conduction_band_Å3": {"HSE06": -2.6, "DD-r²SCAN": -2.7, "r²SCAN": 4.4}, "slopes_of_the_formation_energy": {"meV_per_%_of_biaxial_strain": {"(0 0 1)": {"HSE06": -117, "DD-r²SCAN": -144, "r²SCAN": -150}}, "meV_per_%_of_strain_under_uniaxial_stress": {"[1 0 0]": {"HSE06": -63, "DD-r²SCAN": -71, "r²SCAN": -75}, "[1 1 0]": {"HSE06": -51, "DD-r²SCAN": -53, "r²SCAN": -54}, "[0 1 0]": {"HSE06": -53, "DD-r²SCAN": -60, "r²SCAN": -59}}}}], "levels": [{"transition": "(+1/0)", "above_the_valence_band_eV": {"HSE06": 2.79, "DD-r²SCAN": 4.22, "r²SCAN": 1.75}, "growth_of_its_distance_from_the_valence_band_meV_per_GPa": {"HSE06": -5, "DD-r²SCAN": 1, "r²SCAN": 0}, "growth_of_its_distance_from_the_conduction_band_meV_per_GPa": {"HSE06": 110, "DD-r²SCAN": 128, "r²SCAN": 93}}, {"transition": "(0/-1)", "above_the_valence_band_eV": {"HSE06": 3.12, "DD-r²SCAN": 5.06, "r²SCAN": 2.47}, "growth_of_its_distance_from_the_valence_band_meV_per_GPa": {"HSE06": 67, "DD-r²SCAN": 79, "r²SCAN": 79}, "growth_of_its_distance_from_the_conduction_band_meV_per_GPa": {"HSE06": 38, "DD-r²SCAN": 50, "r²SCAN": 14}}], "agreement_of_the_methods": "Each of the defect's volumes and slopes has 3 methods. Of the 17 that aren't close to zero, they differ on the sign of 3 (the uniaxial slope for the charge 0 on [1 1 0], the volume of the charge -1 at the conduction band and the shift of (+1/0) from the valence band), and their range is a median 27% of the largest size. They differ on the order of the charges' volumes.", "series_in_HSE06": {"hydrostatic_pressure": {"volume_change_%": [-1.5, 0.0, 1.5], "pressure_GPa": [0.52, 0.0, -0.45], "band_gap_eV": [7.754, 7.702, 7.649], "charge_+1": {"change_in_formation_energy_meV": [16, 0, -8], "the_same_at_the_conduction_band_meV": [68, 0, -62], "mean_distance_from_P_to_its_4_nearest_O_Å": [1.529, 1.529, 1.529], "mean_distance_from_O_to_its_1_nearest_O_Å": [1.429, 1.429, 1.429]}, "charge_0": {"change_in_formation_energy_meV": [13, 0, -7], "mean_distance_from_P_to_its_5_nearest_O_Å": [1.605, 1.606, 1.607], "mean_distance_from_O_to_its_1_nearest_Si_Å": [1.608, 1.609, 1.61], "mean_distance_from_O_to_its_1_nearest_P_Å": [1.564, 1.564, 1.564]}, "charge_-1": {"change_in_formation_energy_meV": [49, 0, -43], "mean_distance_from_P_to_its_5_nearest_O_Å": [1.63, 1.632, 1.633], "mean_distance_from_O_to_its_1_nearest_Si_Å": [1.598, 1.6, 1.603], "mean_distance_from_O_to_its_1_nearest_P_Å": [1.575, 1.576, 1.577]}, "(+1/0)_above_the_valence_band_eV": [2.782, 2.785, 2.787], "(0/-1)_above_the_valence_band_eV": [3.156, 3.12, 3.084]}, "biaxial_strain_on_(0 0 1)": {"strain_%": [-2.0, -1.0, 0.0, 1.0, 2.0], "stress_GPa": [-1.82, -0.88, 0.0, 0.78, 1.53], "volume_change_per_unit_strain": 1.85, "band_gap_eV": [7.834, 7.768, 7.702, 7.633, 7.55], "rise_of_the_valence_top_beyond_its_mean_slope_meV": [-1, -1, 0, 4, 21], "charge_+1": {"change_in_formation_energy_meV": [-24, -13, 0, 20, 58], "the_same_at_the_conduction_band_meV": [108, 52, 0, -49, -94], "mean_distance_from_P_to_its_4_nearest_O_Å": [1.528, 1.529, 1.529, 1.529, 1.529], "mean_distance_from_O_to_its_1_nearest_O_Å": [1.429, 1.429, 1.429, 1.429, 1.428]}, "charge_0": {"change_in_formation_energy_meV": [23, 6, 0, 6, 27], "mean_distance_from_P_to_its_5_nearest_O_Å": [1.603, 1.605, 1.606, 1.607, 1.608], "mean_distance_from_O_to_its_1_nearest_Si_Å": [1.606, 1.608, 1.609, 1.611, 1.612], "mean_distance_from_O_to_its_1_nearest_P_Å": [1.564, 1.564, 1.564, 1.565, 1.565]}, "charge_-1": {"change_in_formation_energy_meV": [263, 125, 0, -114, -224], "mean_distance_from_P_to_its_5_nearest_O_Å": [1.627, 1.629, 1.632, 1.634, 1.637], "mean_distance_from_O_to_its_1_nearest_Si_Å": [1.597, 1.598, 1.6, 1.603, 1.607], "mean_distance_from_O_to_its_1_nearest_P_Å": [1.579, 1.577, 1.576, 1.574, 1.573]}, "(+1/0)_above_the_valence_band_eV": [2.832, 2.804, 2.785, 2.771, 2.754], "(0/-1)_above_the_valence_band_eV": [3.36, 3.239, 3.12, 3.0, 2.869]}, "uniaxial_stress_along_[1 0 0]_unless_another_is_named": {"strain_%": [-1.0, 0.0, 1.0], "stress_GPa": [-0.8, 0.0, 0.8], "volume_change_per_unit_strain": 0.89, "band_gap_eV": [7.733, 7.702, 7.657], "rise_of_the_valence_top_beyond_its_mean_slope_meV": [0, 0, 13], "charge_+1": {"direction": ["[0 1 0]", null, "[1 0 0]"], "change_in_formation_energy_meV": [-13, 0, 14], "the_same_at_the_conduction_band_meV": [18, 0, -31], "mean_distance_from_P_to_its_4_nearest_O_Å": [1.529, 1.529, 1.529], "mean_distance_from_O_to_its_1_nearest_O_Å": [1.428, 1.429, 1.428]}, "charge_0": {"direction": ["[1 1 0]", null, "[0 1 0]"], "change_in_formation_energy_meV": [-3, 0, -3], "mean_distance_from_P_to_its_5_nearest_O_Å": [1.605, 1.606, 1.607], "mean_distance_from_O_to_its_1_nearest_Si_Å": [1.607, 1.609, 1.61], "mean_distance_from_O_to_its_1_nearest_P_Å": [1.563, 1.564, 1.564]}, "charge_-1": {"direction": ["[1 1 0]", null, "[1 0 0]"], "change_in_formation_energy_meV": [55, 0, -72], "mean_distance_from_P_to_its_5_nearest_O_Å": [1.631, 1.632, 1.633], "mean_distance_from_O_to_its_1_nearest_Si_Å": [1.599, 1.6, 1.601], "mean_distance_from_O_to_its_1_nearest_P_Å": [1.575, 1.576, 1.573]}, "(+1/0)_above_the_valence_band_eV": [2.795, 2.785, 2.768], "(0/-1)_above_the_valence_band_eV": [3.178, 3.12, 3.051]}}, "run_times": ["HSE06 relaxation and search for lower states of the perfect supercell, in the DFT code (144 atoms): 24 s on one H200.", "HSE06 relaxation and search for lower states, in the DFT code, 3 runs (145 atoms): 24 to 30 s each on one H200.", "HSE06 relaxations and searches for lower states under strain of the perfect supercell, in the DFT code, 2 runs (144 atoms): 36 to 37 s each on one H100.", "HSE06 relaxations and searches for lower states under strain of the perfect supercell, in the DFT code, 3 runs (144 atoms): 38 to 68 s each on one H200.", "HSE06 relaxations and searches for lower states under strain, in the DFT code, 3 runs (145 atoms): 136 to 190 s each on one H200.", "DD-r²SCAN relaxation and search for lower states of the perfect supercell, in the DFT code (144 atoms): 47 s on one H200.", "DD-r²SCAN relaxation and search for lower states, in the DFT code, 3 runs (145 atoms): 39 to 46 s each on one H200.", "r²SCAN relaxation and search for lower states of the perfect supercell, in the DFT code (144 atoms): 97 s on 8 vCPUs (AMD EPYC).", "r²SCAN relaxation and search for lower states, in the DFT code, 3 runs (145 atoms): 150 to 344 s each on 8 vCPUs (Intel Xeon)."]}